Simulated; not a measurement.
{"reaction": "SiH(N(CH3)2)3 + GeH2 → CH3N(CH3)Si(GeH3)(N(CH3)2)N(CH3)CH3", "what": "Insertion in the gas: GeH2 inserts into the Si–H bond.", "about": "One reaction of two uncharged molecules in the gas. The first is a precursor for atomic layer or chemical vapour deposition, a fragment of one or the product of its earlier exchanges, and the other a co-reactant, etchant, by-product or radical that it may meet. Such reactions run where doses overlap, and are only analogues of those on a surface. The reaction was listed by rule, so the same pair may react faster in another way, and its molecules may never have been made. Each is taken as a monomer, though some, such as BH3 and many of Al's, dimerise. Formulas show which atoms are joined, and no multiple bonds.", "method": {"program": "PySCF 2.15.1, in Gaussian basis sets with density fitting. Elements beyond Kr have scalar-relativistic core potentials, and lighter ones no relativity.", "search": "The learned potential OrbMol-v2 searched each molecule's shapes, conformers and spins. It sought the path from random guesses with the bonds half made, and by drawing the free molecules together, and followed each saddle down on both sides. Isomers of one complex are taken to interconvert freely.", "structures": "The lowest few forms of each molecule and the lowest path's saddles were relaxed in ωB97X-D3(BJ), in def2-TZVP with def2-SVP on C and H. So were that path's intermediates, and the reactants' complex and the deepest one where the potential binds them by over 34 kJ/mol, in one whole spin. That functional also gave the harmonic vibrations (by finite differences), the dipoles, the Mayer bond orders and the Hirshfeld charges, whose free atoms are spherical, spin-restricted Hartree–Fock ones.", "energies": "Single points on those structures in def2-TZVPD, with no counterpoise correction. ωB97M-V is the main method, and each molecule has the spin that is lowest in it. Open shells are unrestricted, and so is a singlet saddle, pair's complex or molecule with a partly filled d shell, where ωB97X-D3(BJ) finds that lower. Those states were tested for stability only in that functional, from which the others start. The d⁰ molecules of Cr, Ru and Os were tested too, unless a doubt says otherwise, but are taken as open shells only where all four functionals prefer that by 8 kJ/mol or more, since exact exchange favours it. Other singlet molecules are restricted and untested. r²SCAN has no exact exchange, and usually puts barriers too low. Spin–orbit coupling is left out, but for the levels of free O, OH and halogen atoms, which are from separate first-order PBE0 runs in our DFT code.", "thermal_terms": "Ideal gases at 1 bar, of rigid rotors with unscaled harmonic vibrations, each in one conformer. The entropy of modes under about 100 cm⁻¹ is damped by Grimme's formula. All the methods share these terms.", "rates": "Transition-state theory from the free reactants over each saddle, with Eckart's tunnelling. That is in series with their meeting, as hard spheres 5 Å across, and with the products' parting, by detailed balance with such a meeting (or for a single product, with its falling apart at kT/h). They're forward rates, in the limit of high pressure, with any complex in a steady state. An error of 10 kJ/mol changes one eightfold at 300 °C. The shared entropies' error can be tenfold too, and isn't in the spread."}, "known_errors": ["Against measurements on small molecules, ωB97M-V missed three of our five marks. Its reaction enthalpies are off by 7 kJ/mol on average (8%) in 27 cases with no transition metal, which passed, and by 20 (24%) in 14 with one, which missed. Its 16 rates of abstraction are off threefold on average, which passed. Its 12 other rates are off twentyfold, and their changes between like cases by 106%, which missed. The worst are its only two of transition metals: Ti(NMe2)4 with NH3 is ten million times too slow, for no known reason, and Fe(CO)4 with H2, which changes spin, 20,000 times too fast. Its 20 activation energies are off by 7 kJ/mol (42%), which missed. In that order CCSD(T), which lacks that Ti case, is off by 6%, 16%, elevenfold, eightfold and 21%. Four more cases have no calculated rate. Nearly all the rates are of silanes and germanes, and none is of Mo, W, Ru, Rh or Ir, nor of an exchange between centres, a silylation, an addition to an oxo or a transfer of O.", "In 47 random cases with a rate, most of them small, a separate search from other random starts gave one over ten times higher in 1 (2%), by 300,000 times, and over ten times lower in 2.", "DFT refines only the potential's lowest saddle for a stage, unless that fails. "], "molecules": {"SiH(N(CH3)2)3": {"spin": "singlet", "reacting_bonds": ["Si–H 1.49 Å, order 0.97"], "charges_e": ["Si +0.41"], "dipole_D": 1.03, "symmetry_number": 3}, "GeH2": {"spin": "singlet", "dipole_D": 0.05, "symmetry_number": 2}, "CH3N(CH3)Si(GeH3)(N(CH3)2)N(CH3)CH3": {"spin": "singlet", "reacting_bonds": ["Si–Ge 2.38 Å, order 0.99", "Ge–H 1.54 Å, order 0.95"], "charges_e": ["Si +0.36", "Ge +0.12"], "dipole_D": 1.85, "symmetry_number": 1}}, "the_parted_bond_in_the_product": "Si–H 3.27 Å, order 0.00", "reaction_enthalpy_at_298_K_kJ_mol": {"ωB97M-V": -163.1, "PW6B95-D3(BJ)": -168.3, "PBE0-D3(BJ)": -186.0, "r²SCAN-D4": -188.7, "range": "25.6 kJ/mol, 15% of their mean size", "signs": "agree"}, "of_which_zero_point_kJ_mol": 11.1, "reaction_entropy_at_298_K_J_mol_K": -147.6, "ωB97M-V_reaction_free_energy_at_1_bar_kJ_mol": {"100 °C": -107.5, "200 °C": -92.2, "300 °C": -77.0, "400 °C": -61.9}, "paths": [{"whole_spin": "singlet", "tries": 224, "path": "The lowest found. A lower one may exist.", "stages": [{"saddle_between": "the reactants' complex and the product, by descents in DFT", "imaginary_mode_cm-1": "218i", "enthalpy_over_the_free_reactants_at_298_K_kJ_mol": {"ωB97M-V": -35.1, "PW6B95-D3(BJ)": -48.6, "PBE0-D3(BJ)": -58.1, "r²SCAN-D4": -66.3, "range": "31.2 kJ/mol, 60% of their mean size", "signs": "agree"}, "of_which_zero_point_kJ_mol": 11.3, "entropy_at_298_K_J_mol_K": -173.8, "parting": ["Si–H 1.75 Å, order 0.37"], "forming": ["Si–Ge 2.46 Å, order 0.70", "Ge–H 1.71 Å, order 0.54"], "charge_on_the_first_reactants_atoms_e": 0.09, "structure_Å": "C 0.00 0.00 0.00; H 1.07 -0.04 0.24; H -0.26 -0.91 -0.57; H -0.57 -0.02 0.95; N -0.31 1.18 -0.78; C -1.74 1.22 -1.10; H -1.99 2.11 -1.68; H -2.02 0.33 -1.68; H -2.35 1.24 -0.17; Si 0.44 2.67 -0.33; H 0.59 3.94 0.87; N 2.10 2.29 -0.13; C 3.05 2.97 0.73; H 2.53 3.60 1.47; H 3.73 3.63 0.15; H 3.67 2.25 1.28; C 2.77 1.45 -1.11; H 2.04 0.96 -1.77; H 3.36 0.65 -0.62; H 3.46 2.04 -1.74; N -0.06 3.82 -1.50; C -0.17 5.25 -1.31; H -0.17 5.51 -0.24; H -1.11 5.63 -1.74; H 0.67 5.79 -1.79; C -0.08 3.45 -2.91; H 0.04 2.36 -3.03; H 0.75 3.94 -3.46; H -1.03 3.75 -3.39; Ge -0.58 3.18 1.86; H 0.45 3.31 3.02; H -1.31 4.55 1.91"}], "lowest_complexes_found": [{"what": "the reactants' complex", "enthalpy_over_the_free_reactants_at_298_K_kJ_mol": {"ωB97M-V": -95.9, "PW6B95-D3(BJ)": -99.5, "PBE0-D3(BJ)": -101.9, "r²SCAN-D4": -106.9, "range": "11.0 kJ/mol, 11% of their mean size", "signs": "agree"}, "entropy_at_298_K_J_mol_K": -177.8, "parting": ["Si–H 1.48 Å, order 1.00"], "forming": ["Si–Ge 3.22 Å, order 0.08", "Ge–H 3.33 Å, order 0.00"], "other_bonds_between_the_two": ["N–Ge 2.15 Å, order 0.47"], "charge_on_the_first_reactants_atoms_e": 0.25}]}], "rates": {"°C": [100, 200, 300, 400], "log10_rate_constant_cm3_per_molecule_and_s": {"ωB97M-V": [-10.6, -11.5, -12.0, -12.3], "PW6B95-D3(BJ)": [-9.6, -10.1, -10.8, -11.3], "PBE0-D3(BJ)": [-9.5, -9.6, -10.0, -10.6], "r²SCAN-D4": [-9.5, -9.5, -9.6, -10.0], "range": [1.1, 2.0, 2.4, 2.3]}, "ωB97M-V_log10_chance_per_collision": [-1.1, -2.0, -2.6, -2.9], "ωB97M-V_limited_at_300_°C_by": "a saddle", "ωB97M-V_tunnelling_factor_at_the_highest_saddle": [1.0, 1.0, 1.0, 1.0]}, "doubts": ["A single product has to lose its energy in collisions, so at a reactor's low pressure the rate can be far lower, or the product may fall apart in another way.", "Some of these results are doubtful; see the notes after them."], "notes_on_the_results": {"doubts": ["Its highest saddle lies below the free reactants in electronic energy, where transition-state theory overstates the rate. No barrier was sought on the way into the complex before it."]}, "run_times": ["search over shapes, conformers and spins, with the learned potential OrbMol-v2, 2 runs (29 to 32 atoms): 83 to 146 s each on 16 vCPUs (AMD EPYC).", "ωB97X-D3(BJ) relaxations and vibrations, and single points in four functionals, in PySCF, 2 runs (29 to 32 atoms): 1,733 to 4,898 s each on 16 vCPUs (AMD EPYC).", "search over shapes, conformers and spins, with the learned potential OrbMol-v2 (3 atoms): 9 s on 4 vCPUs (Intel Xeon).", "ωB97X-D3(BJ) relaxations and vibrations, and single points in four functionals, in PySCF (3 atoms): 19 s on 4 vCPUs (AMD EPYC).", "search for a reaction's path, with the learned potential OrbMol-v2, 2 runs (32 atoms): 1,353 to 1,482 s each on 16 vCPUs (AMD EPYC).", "ωB97X-D3(BJ) saddle search and vibrations, and single points in four functionals, in PySCF (32 atoms): 6,606 s on 16 vCPUs (AMD EPYC).", "ωB97X-D3(BJ) relaxation of a complex, its vibrations, and single points in four functionals, in PySCF (32 atoms): 3,123 s on 16 vCPUs (AMD EPYC)."]}